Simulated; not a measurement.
{"material": "P-3m1 SnS₂(0001) on P6₃/mmc MoTe₂(0001)", "family": "junctions of semiconductors and insulators", "design": {"substrate": "MoTe2", "film": "SnS2", "fit": 1}, "method": "One abrupt interface between two stoichiometric slabs in vacuum, at 0 K, with the film strained to the substrate. Indices are on the axes of each space group's standard setting. Each crystal was relaxed beforehand in r²SCAN+rVV10 in VASP. The learned potential PET-MAD ranked its faces and endings, and with D3 chose the arrangement, and but for magnetic metals and some other magnets set the film's thinning and inner displacements and each slab's far face, which DFT holds as they are. r²SCAN+rVV10 in our DFT code (PAW, 480 eV, dipole correction) relaxed up to 6 Å on each side of the interface, and the same atoms of each slab alone, for up to three pairs of endings. The values are those of the pair with the highest work of separation less the cost of its two cuts, which is the potential's less what the bare slabs gain in DFT. Band edges are those of the unstrained bulk crystals in HSE06, plus any spin–orbit shift from r²SCAN in VASP, lined up by the atoms' potentials in each slab's middle, and followed to the interface along any field there.", "check_against_measurements": {"summary": "The valence offsets were compared with published measurements on 103 pairs, whatever face was measured, and the conduction offsets on 40, many of them derived from measured gaps. They were 0.91 and 0.93 eV off (root mean square). Half of the valence offsets were within 0.38 eV, but 19 missed by over 1 eV, and the worst by 3.9 eV. Sorted afterwards, those with a face that is said to be made neutral by a partly filled plane, or with a warning of a field, did no better than predicting no change, and those with a gap of over 6 eV were about 1.2 eV off. The work and the dipole are unchecked. About a fifth of the library was added after this comparison: most of its magnets, ordered alloys and semimetals, every crystal of over 24 atoms, and those with Pr, Nd or a noble gas.", "properties": {"valence offset": {"bar": "missed, with a mean error in a change of 0.92 eV, against a bar of 0.35 and 1.76 for predicting no change", "least_change_taken_as_resolved": "0.95 eV"}, "conduction offset": {"bar": "missed, with a mean error in a change of 0.70 eV, against a bar of 0.35 and 1.42 for predicting no change", "least_change_taken_as_resolved": "0.95 eV"}}}, "warnings": ["Nothing tests how far the two crystals would react in time, or whether this interface could be grown. Other faces, endings or oxygen contents can give very different values."], "substrate": {"formula": "MoTe2", "space_group": "P6_3/mmc", "lattice_lengths_A": [3.546, 3.546, 14.239], "face": "(0001)", "cells_in_the_ending": 1, "outer_planes_before_relaxing": "Te, Mo at 1.8 Å", "on_the_relaxed_bare_face": "each element's outermost atom lies at a depth of 0.0 Å for Te and 1.8 Å for Mo", "hse06_gap_eV": 1.21, "r2scan_rvv10_gap_without_spin_orbit_coupling_eV": 0.9, "spin_orbit_coupling_included": true, "bare_ionisation_energy_eV": 5.14, "bare_electron_affinity_eV": 3.93}, "film": {"formula": "SnS2", "space_group": "P-3m1", "lattice_lengths_A": [3.664, 3.664, 5.928], "face": "(0001)", "cells_in_the_ending": 1, "outer_planes_before_relaxing": "S, Sn at 1.5 Å, S at 2.9 Å", "on_the_relaxed_bare_face": "each element's outermost atom lies at a depth of 0.0 Å for S and 1.5 Å for Sn", "note": "The lattice lengths are the unstrained crystal's, and the bare levels the strained film's.", "hse06_gap_eV": 2.28, "r2scan_rvv10_gap_without_spin_orbit_coupling_eV": 1.69, "spin_orbit_coupling_included": true, "bare_ionisation_energy_eV": 7.19, "bare_electron_affinity_eV": 4.91}, "fit": "1 cell of SnS₂(0001) on 1 of MoTe₂(0001), with [1-210] along [11-20], in 10.9 Å² and 24 atoms; the film is strained by −3.2% and −3.2% in the plane and +3.6% along its normal", "values": {"valence_offset_eV": -1.78, "conduction_offset_eV": -0.7, "work_of_separation_J_per_m2": 0.3, "shortest_distance_across_A": 3.86, "interface_dipole_eV": 0.27, "alignment": "staggered (type II), with the lower conduction edge in SnS₂ and the higher valence edge in MoTe₂"}, "standard_errors": {}, "definitions": {"valence_offset_eV": "The film's valence edge less the substrate's.", "conduction_offset_eV": "The film's conduction edge less the substrate's.", "work_of_separation_J_per_m2": "The energy to part the interface into two relaxed slabs, with the film still strained.", "shortest_distance_across_A": "The shortest distance between an atom of the substrate and one of the film.", "interface_dipole_eV": "How far joining raises the film's levels against the substrate's, from where a common vacuum level puts them."}, "search": ["the learned potential PET-MAD, with D3's dispersion, relaxed 32 placings, and has a work of separation of 0.47 J/m² for this one", "MoTe₂ ends, before relaxing and in one cell of its face, in Te, Mo at 1.8 Å", "SnS₂ ends, before relaxing and in one cell of its face, in S, Sn at 1.5 Å, S at 2.9 Å"], "other_endings": [], "bonding": "shortest distance across 3.86 Å (S–Te, the film's atom first); contacts within 1.17 times their covalent radii and 0.7 Å of both atoms' shortest: none", "structure": {"cell_A": [[3.546, 0.0, 0.0], [-1.773, 3.071, 0.0], [0.0, 0.0, 64.0]], "symbols": "Te Mo Te Te Mo Te Te Mo Te Te Mo Te S Sn S S Sn S S Sn S S Sn S", "substrate_atoms": 12, "positions_from_the_learned_potential_A": [[1.77, 1.02, 7.36], [-0.01, 2.05, 9.15], [1.77, 1.02, 10.94], [0.0, 2.05, 14.42], [1.77, 1.02, 16.22], [0.0, 2.05, 18.01], [1.77, 1.02, 21.54], [0.0, 2.05, 23.34], [1.77, 1.02, 25.13], [-0.01, 2.08, 28.61], [1.76, 1.06, 30.4], [-0.01, 2.09, 32.19], [1.72, 1.14, 56.64], [-0.05, 2.16, 55.13], [-0.05, 0.11, 53.63], [1.72, 1.13, 50.56], [-0.06, 2.15, 49.05], [-0.06, 0.1, 47.54], [1.72, 1.13, 44.41], [-0.06, 2.15, 42.91], [-0.06, 0.1, 41.4], [1.73, 1.1, 38.35], [-0.03, 2.13, 36.86], [-0.03, 0.08, 35.34]], "relaxed_positions_A": [[1.77, 1.02, 7.36], [-0.01, 2.05, 9.15], [1.77, 1.02, 10.94], [0.0, 2.05, 14.42], [1.77, 1.02, 16.22], [0.0, 2.05, 18.01], [1.77, 1.02, 21.54], [0.0, 2.05, 23.34], [1.77, 1.02, 25.13], [-0.01, 2.08, 28.56], [1.76, 1.05, 30.35], [-0.01, 2.08, 32.13], [1.73, 1.12, 56.74], [-0.04, 2.15, 55.23], [-0.05, 0.1, 53.72], [1.73, 1.12, 50.65], [-0.05, 2.14, 49.15], [-0.05, 0.09, 47.64], [1.73, 1.12, 44.51], [-0.05, 2.14, 43.0], [-0.05, 0.09, 41.49], [1.74, 1.1, 38.43], [-0.03, 2.12, 36.93], [-0.03, 0.07, 35.43]], "largest_force_eV_per_A": 0.02}, "run_times": ["structure search with the learned potential PET-MAD and D3 (24 atoms): 80 s on 16 vCPUs (AMD EPYC).", "r²SCAN+rVV10 potentials and edges of a bulk crystal in our DFT code, 2 runs (3 to 6 atoms): 4 s each on 16 vCPUs (AMD EPYC).", "HSE06 band edges of a bulk crystal in our DFT code, 2 runs (3 to 6 atoms): 7 to 31 s each on 16 vCPUs (Intel Xeon).", "r²SCAN+rVV10 relaxation of a slab in our DFT code, 3 runs (12 to 24 atoms): 12 to 72 s each on 16 vCPUs (AMD EPYC).", "r²SCAN+rVV10 single point of a slab in our DFT code, 3 runs (12 to 24 atoms): 9 to 30 s each on 16 vCPUs (AMD EPYC)."]}